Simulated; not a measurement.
{"series": "Light impurities in HfN, at N vacancies", "what_changes": "the guest", "about": "These values are gathered from the members' own records, and the series may have further members that aren't given here. A pair of members is compared in the methods that have both. The methods disagree on it if two put it in opposite orders, each by more than any stated margin, and it's otherwise too close to tell if one is within that margin. Signs are counted likewise. A percentage is null where the mean size is within the margin. Agreement between methods doesn't show that they're right.", "quantities": [{"quantity": "the static solution energy from the guest's element, with the removed atom going to its own pure element, in eV", "methods_and_checks": ["Calculated in VASP, in an ideal crystal, at r²SCAN's structures, which began from learned potentials' searches. The other methods are single points. We found no sound measurement for this sort of guest and host, so these values are unchecked."], "members": [{"member": "H", "note": "The guest's element is taken as H₂ gas.", "r²SCAN": 3.17, "r²SCAN+rVV10": 3.31, "PBEsol": 3.1, "RPBE": 2.61}, {"member": "He", "note": "The guest's element is taken as He gas.", "r²SCAN": 7.02, "r²SCAN+rVV10": 7.19, "PBEsol": 6.91, "RPBE": 6.39}, {"member": "B", "note": "The guest's element is taken as α-rhombohedral B.", "r²SCAN": 1.82, "r²SCAN+rVV10": 2.0, "PBEsol": 2.24, "RPBE": 1.25}, {"member": "C", "note": "The guest's element is taken as diamond, which is not its standard state.", "r²SCAN": 1.08, "r²SCAN+rVV10": 1.24, "PBEsol": 1.44, "RPBE": 0.6}, {"member": "O", "note": "The guest's element is taken as O₂ gas.", "r²SCAN": -0.93, "r²SCAN+rVV10": -0.91, "PBEsol": -0.93, "RPBE": -0.96}, {"member": "F", "note": "The guest's element is taken as F₂ gas.", "r²SCAN": 1.31, "r²SCAN+rVV10": 1.4, "PBEsol": 1.31, "RPBE": 1.03}, {"member": "P", "note": "The guest's element is taken as P₂ gas, which is not its standard state. Its own record lists a doubt.", "r²SCAN": 2.75, "r²SCAN+rVV10": 2.75, "PBEsol": 2.64, "RPBE": 2.31}, {"member": "S", "note": "The guest's element is taken as S₂ gas, which is not its standard state. In the lowest interstitial at least one of the host's atoms has left its own site, which may take a high barrier. The values assume that such an atom stays near, though it may go off altogether and leave the guest with a vacancy. By the quicker settings, the guest in the undisturbed crystal lies about 3.2 eV higher, and would have a higher solution energy, a stronger binding to vacancies and perhaps a lower barrier, by up to that much. Its own record lists a doubt.", "r²SCAN": 2.64, "r²SCAN+rVV10": 2.62, "PBEsol": 2.37, "RPBE": 2.28}, {"member": "Cl", "note": "The guest's element is taken as Cl₂ gas. Its own record lists a doubt.", "r²SCAN": 5.45, "r²SCAN+rVV10": 5.43, "PBEsol": 5.15, "RPBE": 5.11}, {"member": "Ar", "note": "The guest's element is taken as Ar gas. Its own record lists a doubt.", "r²SCAN": 13.4, "r²SCAN+rVV10": 13.4, "PBEsol": 12.65, "RPBE": 12.74}, {"member": "Br", "note": "The guest's element is taken as Br₂ gas, which is not its standard state. Its own record lists a doubt.", "r²SCAN": 7.73, "r²SCAN+rVV10": 7.72, "PBEsol": 7.32, "RPBE": 7.23}, {"member": "I", "note": "The guest's element is taken as I₂ gas, which is not its standard state. In the lowest interstitial at least one of the host's atoms has left its own site, which may take a high barrier. The values assume that such an atom stays near, though it may go off altogether and leave the guest with a vacancy. Its own record lists a doubt.", "r²SCAN": 11.88, "r²SCAN+rVV10": 11.85, "PBEsol": 11.17, "RPBE": 10.92}], "agreement": {"margin": 0.03, "all methods": {"on_each_member's_sign": {"agree": 12, "disagree": 0}, "on_each_pair's_order": {"agree": 64, "disagree": 1, "too_close_to_tell": 1}}, "r²SCAN+rVV10 against r²SCAN": {"on_each_member's_sign": {"agree": 12, "disagree": 0}, "on_each_pair's_order": {"agree": 66, "disagree": 0}, "mean_difference": 0.0567, "mean_absolute_difference_as_percent_of_the_mean_size": 1.4, "mean_absolute_difference_in_changes_between_members_as_percent_of_their_mean_size": 1.9}, "PBEsol against r²SCAN": {"on_each_member's_sign": {"agree": 12, "disagree": 0}, "on_each_pair's_order": {"agree": 65, "disagree": 1}, "mean_difference": -0.163, "mean_absolute_difference_as_percent_of_the_mean_size": 5.9, "mean_absolute_difference_in_changes_between_members_as_percent_of_their_mean_size": 8.2}, "RPBE against r²SCAN": {"on_each_member's_sign": {"agree": 12, "disagree": 0}, "on_each_pair's_order": {"agree": 65, "disagree": 0, "too_close_to_tell": 1}, "mean_difference": -0.484, "mean_absolute_difference_as_percent_of_the_mean_size": 9.8, "mean_absolute_difference_in_changes_between_members_as_percent_of_their_mean_size": 5.1}}}, {"quantity": "the static binding energy of an interstitial guest to the vacancy, positive where they attract, in eV", "methods_and_checks": ["Calculated in VASP, in an ideal crystal, at r²SCAN's structures, which began from learned potentials' searches. The other methods are single points. We found no sound measurement for this sort of guest and host, so these values are unchecked."], "members": [{"member": "H", "r²SCAN": 1.67, "r²SCAN+rVV10": 1.71, "PBEsol": 1.78, "RPBE": 1.55}, {"member": "He", "r²SCAN": 0.75, "r²SCAN+rVV10": 0.76, "PBEsol": 0.85, "RPBE": 0.71}, {"member": "B", "r²SCAN": 5.03, "r²SCAN+rVV10": 5.14, "PBEsol": 5.03, "RPBE": 4.6}, {"member": "C", "r²SCAN": 6.38, "r²SCAN+rVV10": 6.53, "PBEsol": 6.43, "RPBE": 5.93}, {"member": "O", "r²SCAN": 3.59, "r²SCAN+rVV10": 3.7, "PBEsol": 4.12, "RPBE": 3.41}, {"member": "F", "r²SCAN": 2.2, "r²SCAN+rVV10": 2.25, "PBEsol": 2.75, "RPBE": 2.32}, {"member": "P", "note": "Its own record lists a doubt.", "r²SCAN": 5.95, "r²SCAN+rVV10": 6.05, "PBEsol": 6.06, "RPBE": 5.54}, {"member": "S", "note": "In the lowest interstitial at least one of the host's atoms has left its own site, which may take a high barrier. The values assume that such an atom stays near, though it may go off altogether and leave the guest with a vacancy. By the quicker settings, the guest in the undisturbed crystal lies about 3.2 eV higher, and would have a higher solution energy, a stronger binding to vacancies and perhaps a lower barrier, by up to that much. Its own record lists a doubt.", "r²SCAN": 5.91, "r²SCAN+rVV10": 6.07, "PBEsol": 6.37, "RPBE": 5.49}, {"member": "Cl", "note": "Its own record lists a doubt.", "r²SCAN": 5.37, "r²SCAN+rVV10": 5.52, "PBEsol": 5.84, "RPBE": 4.97}, {"member": "Ar", "note": "Its own record lists a doubt.", "r²SCAN": 3.88, "r²SCAN+rVV10": 4.02, "PBEsol": 4.42, "RPBE": 3.6}, {"member": "Br", "note": "Its own record lists a doubt.", "r²SCAN": 5.78, "r²SCAN+rVV10": 5.93, "PBEsol": 6.19, "RPBE": 5.36}, {"member": "I", "note": "In the lowest interstitial at least one of the host's atoms has left its own site, which may take a high barrier. The values assume that such an atom stays near, though it may go off altogether and leave the guest with a vacancy. Its own record lists a doubt.", "r²SCAN": 5.78, "r²SCAN+rVV10": 5.95, "PBEsol": 6.28, "RPBE": 5.37}], "agreement": {"margin": 0.03, "all methods": {"on_each_member's_sign": {"agree": 12, "disagree": 0}, "on_each_pair's_order": {"agree": 62, "disagree": 3, "too_close_to_tell": 1}}, "r²SCAN+rVV10 against r²SCAN": {"on_each_member's_sign": {"agree": 12, "disagree": 0}, "on_each_pair's_order": {"agree": 64, "disagree": 0, "too_close_to_tell": 2}, "mean_difference": 0.112, "mean_absolute_difference_as_percent_of_the_mean_size": 2.6, "mean_absolute_difference_in_changes_between_members_as_percent_of_their_mean_size": 2.7}, "PBEsol against r²SCAN": {"on_each_member's_sign": {"agree": 12, "disagree": 0}, "on_each_pair's_order": {"agree": 62, "disagree": 3, "too_close_to_tell": 1}, "mean_difference": 0.319, "mean_absolute_difference_as_percent_of_the_mean_size": 7.3, "mean_absolute_difference_in_changes_between_members_as_percent_of_their_mean_size": 11.5}, "RPBE against r²SCAN": {"on_each_member's_sign": {"agree": 12, "disagree": 0}, "on_each_pair's_order": {"agree": 65, "disagree": 0, "too_close_to_tell": 1}, "mean_difference": -0.287, "mean_absolute_difference_as_percent_of_the_mean_size": 7.0, "mean_absolute_difference_in_changes_between_members_as_percent_of_their_mean_size": 9.4}}}]}